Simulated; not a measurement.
{"material": "amorphous Ge₂₅Se₇₅", "family": "chalcogenide glasses", "design": {"Ge": 25, "As": 0, "Sb": 0, "Si": 0, "Ga": 0, "chalcogens": {"Se": 100}}, "nominal_atomic_percent": {"Ge": 25, "Se": 75.0}, "method": "One small cell of this glass, which a learned potential quenched from the melt. r²SCAN-D3 in the DFT code relaxed the atoms without spin, in a cell whose volume the potential had set, and HSE06 was run on the result. A gap lies between a cell's highest filled and lowest empty levels at Γ. The gap without tail states leaves about four orbitals per hundred atoms out of each band. The formation energy is from the elements' crystals, with no correction. The quench is many orders of magnitude faster than any real melt's, and the glass has no hydrogen or pores, so a deposited film may be denser or lighter. This composition may crystallise or unmix when it is really melted. In tests r²SCAN-D3 lowered the potential's resting cells by 20 to 75 meV/atom, so the potential's structures are approximate.", "check_against_measurements": "None of these values has been checked against measurements.", "atoms_in_the_cell": {"Ge": 20, "Se": 60}, "shows_crystalline_order": false, "formation_energy_ev_per_atom": -0.131, "r2scan_gap_ev": 1.003, "r2scan_gap_without_tail_states_ev": 1.619, "hse06_gap_ev": 1.512, "hse06_gap_without_tail_states_ev": 2.22, "relaxation": {"converged": true, "steps": 19, "energy_change_ev": -1.932, "largest_force_left_ev_per_angstrom": 0.037}, "structure_from_the_learned_potential": {"cubic_cell_side_angstrom": 13.835, "positions_angstrom": {"Ge": [[7.52, 9.148, 11.262], [11.403, 13.12, 7.201], [7.528, 11.411, 2.02], [13.332, 2.263, 7.097], [9.422, 0.659, 9.86], [1.204, 8.578, 8.284], [0.648, 12.606, 12.733], [7.068, 6.067, 9.943], [10.444, 13.19, 3.639], [7.16, 3.126, 9.153], [6.827, 0.819, 3.321], [13.825, 4.069, 4.647], [11.982, 7.311, 13.649], [6.555, 4.494, 3.909], [5.177, 11.698, 4.596], [11.938, 10.932, 1.077], [2.791, 10.52, 10.871], [2.938, 9.061, 5.301], [0.031, 5.45, 1.922], [1.775, 1.652, 10.881]], "Se": [[3.58, 6.108, 3.464], [11.274, 8.718, 1.596], [0.838, 0.632, 0.38], [8.924, 4.578, 9.795], [2.434, 11.121, 13.158], [12.658, 0.03, 3.032], [3.401, 7.723, 8.642], [9.768, 8.131, 5.155], [13.549, 11.718, 2.643], [7.188, 7.506, 8.041], [3.611, 1.647, 9.318], [6.409, 13.369, 1.367], [3.537, 6.786, 5.729], [11.926, 5.106, 0.642], [11.85, 2.968, 5.374], [9.081, 1.268, 4.025], [3.566, 11.644, 2.841], [9.88, 9.387, 11.596], [3.07, 9.35, 2.936], [6.902, 9.61, 9.018], [3.531, 8.247, 10.951], [1.392, 3.587, 6.502], [5.305, 4.49, 9.7], [10.519, 7.125, 11.798], [7.133, 1.088, 10.316], [2.631, 1.709, 13.105], [0.716, 9.324, 6.072], [9.135, 6.818, 3.308], [6.849, 7.044, 12.067], [11.496, 11.698, 9.132], [9.911, 1.118, 7.566], [12.39, 11.445, 12.66], [9.81, 12.221, 1.467], [10.581, 11.679, 5.462], [1.634, 6.787, 0.757], [13.445, 6.34, 4.084], [7.311, 10.695, 4.25], [0.517, 3.639, 10.406], [6.341, 10.75, 12.563], [0.351, 7.743, 12.855], [12.449, 2.749, 9.33], [5.837, 6.548, 2.934], [5.882, 2.807, 2.392], [7.239, 2.722, 6.806], [3.473, 13.299, 8.476], [6.823, 9.555, 0.742], [13.563, 6.796, 8.867], [5.49, 0.133, 5.184], [4.545, 12.002, 10.14], [9.386, 12.122, 10.062], [13.684, 13.757, 6.91], [0.808, 3.297, 2.557], [8.922, 4.64, 4.163], [0.524, 13.532, 10.562], [10.763, 6.529, 6.57], [0.768, 10.477, 9.636], [10.903, 1.621, 11.347], [4.344, 10.548, 6.486], [5.53, 4.191, 6.044], [11.613, 7.944, 8.219]]}}, "structure_relaxed_by_dft": {"cubic_cell_side_angstrom": 13.835, "positions_angstrom": {"Ge": [[7.471, 9.194, 11.366], [11.506, 13.181, 7.189], [7.554, 11.409, 2.139], [13.449, 2.263, 7.048], [9.338, 0.475, 9.943], [0.963, 8.505, 8.202], [0.582, 12.735, 12.74], [7.181, 5.943, 10.146], [10.51, 13.373, 3.658], [7.14, 3.084, 9.107], [6.918, 0.864, 3.624], [0.24, 4.064, 4.614], [11.975, 7.387, 13.638], [6.677, 4.643, 3.807], [5.312, 11.739, 4.818], [11.961, 11.045, 1.098], [2.581, 10.46, 10.877], [2.975, 9.138, 5.365], [0.138, 5.555, 1.911], [1.787, 1.569, 10.766]], "Se": [[3.486, 6.106, 3.543], [11.549, 8.815, 1.683], [1.01, 0.807, 0.26], [8.865, 4.286, 10.235], [2.221, 11.056, 13.149], [12.68, 0.211, 2.911], [3.136, 7.605, 8.721], [9.121, 7.739, 5.295], [13.461, 11.84, 2.758], [7.755, 7.537, 8.458], [3.412, 1.495, 9.018], [6.517, 13.461, 1.634], [3.67, 6.898, 5.755], [11.938, 5.224, 0.77], [12.038, 3.078, 5.296], [9.215, 1.497, 3.878], [3.552, 11.872, 3.235], [9.866, 9.454, 11.395], [3.187, 9.568, 3.042], [6.533, 9.395, 9.213], [3.319, 8.207, 10.989], [1.63, 3.37, 6.398], [5.322, 4.53, 9.597], [10.524, 7.232, 11.785], [6.946, 0.868, 9.803], [2.917, 1.389, 12.862], [0.75, 9.51, 6.045], [9.377, 6.967, 3.102], [6.849, 7.066, 12.207], [11.38, 11.596, 8.957], [10.224, 1.254, 7.722], [12.184, 11.888, 12.774], [9.815, 12.314, 1.541], [10.545, 11.843, 5.426], [1.475, 7.211, 0.809], [13.776, 6.373, 4.138], [7.264, 10.456, 4.245], [0.61, 3.608, 10.42], [6.308, 10.85, 12.625], [0.27, 7.574, 12.666], [12.602, 2.697, 9.255], [5.655, 6.499, 2.731], [5.638, 2.706, 2.889], [7.553, 2.997, 6.722], [3.431, 13.097, 8.293], [6.65, 9.713, 0.815], [13.474, 6.553, 8.41], [5.985, 0.011, 5.646], [4.354, 11.897, 10.075], [9.106, 11.968, 9.377], [13.762, 13.733, 6.757], [1.024, 3.415, 2.456], [8.97, 4.654, 3.203], [0.412, 13.504, 10.517], [10.211, 6.064, 6.585], [0.563, 10.365, 9.628], [10.433, 1.291, 11.674], [4.494, 10.467, 6.631], [6.248, 4.9, 6.123], [11.202, 7.182, 8.364]]}}, "run_times": ["a learned potential's quench at 0.5 K/ps in LAMMPS, 4 melts to a run, 4 runs (400 atoms): 4,093 to 7,153 s each on 4 vCPUs (AMD EPYC, Intel Xeon).", "a learned potential's quench of 6 small cells in LAMMPS (80 atoms): 276 s on 4 vCPUs (AMD EPYC).", "r²SCAN-D3 relaxation, 6 runs (80 atoms): 290 to 515 s each on 16 vCPUs (AMD EPYC, Intel Xeon).", "r²SCAN-D3 single point, 6 runs (80 atoms): 8 to 27 s each on 16 vCPUs (AMD EPYC, Intel Xeon).", "HSE06 single point, 6 runs (80 atoms): 31 to 88 s each on 16 vCPUs (AMD EPYC, Intel Xeon)."]}